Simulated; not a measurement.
{"material": "P4/nmm BaHBr(001) on I-42d AgGaTe₂(110)", "family": "junctions of semiconductors and insulators", "design": {"substrate": "AgGaTe2", "film": "BaHBr", "fit": 1}, "method": "One abrupt interface between two stoichiometric slabs in vacuum, at 0 K, with the film strained to the substrate. Indices are on the axes of each space group's standard setting. Each crystal was relaxed beforehand in r²SCAN+rVV10 in VASP. The learned potential PET-MAD ranked its faces and endings, and with D3 chose the arrangement, and but for magnetic metals and some other magnets set the film's thinning and inner displacements and each slab's far face, which DFT holds as they are. r²SCAN+rVV10 in our DFT code (PAW, 480 eV, dipole correction) relaxed up to 6 Å on each side of the interface, and the same atoms of each slab alone, for up to three pairs of endings. The values are those of the pair with the highest work of separation less the cost of its two cuts, which is the potential's less what the bare slabs gain in DFT. Band edges are those of the unstrained bulk crystals in HSE06, plus any spin–orbit shift from r²SCAN in VASP, lined up by the atoms' potentials in each slab's middle, and followed to the interface along any field there.", "check_against_measurements": {"summary": "The valence offsets were compared with published measurements on 103 pairs, whatever face was measured, and the conduction offsets on 40, many of them derived from measured gaps. They were 0.91 and 0.93 eV off (root mean square). Half of the valence offsets were within 0.38 eV, but 19 missed by over 1 eV, and the worst by 3.9 eV. Sorted afterwards, those with a face that is said to be made neutral by a partly filled plane, or with a warning of a field, did no better than predicting no change, and those with a gap of over 6 eV were about 1.2 eV off. The work and the dipole are unchecked. About a fifth of the library was added after this comparison: most of its magnets, ordered alloys and semimetals, every crystal of over 24 atoms, and those with Pr, Nd or a noble gas.", "properties": {"valence offset": {"bar": "missed, with a mean error in a change of 0.92 eV, against a bar of 0.35 and 1.76 for predicting no change", "least_change_taken_as_resolved": "0.95 eV"}, "conduction offset": {"bar": "missed, with a mean error in a change of 0.70 eV, against a bar of 0.35 and 1.42 for predicting no change", "least_change_taken_as_resolved": "0.95 eV"}}}, "known_limit": "Our DFT code often warns that a k-mesh, which is shifted off Γ, lacks the crystal's symmetry. For 107 bulk crystals with that warning, the HSE06 gaps were within 0.1 eV of VASP's. Its effect on the slabs is untested.", "warnings": ["Nothing tests how far the two crystals would react in time, or whether this interface could be grown. Other faces, endings or oxygen contents can give very different values."], "substrate": {"formula": "AgGaTe2", "space_group": "I-42d", "lattice_lengths_A": [6.32, 6.32, 12.068], "face": "(110)", "cells_in_the_ending": 1, "outer_planes_before_relaxing": "AgGaTe₂, AgGaTe₂ at 2.3 Å", "on_the_relaxed_bare_face": "each element's outermost atom lies at a depth of 0.0 Å for Te, 1.2 Å for Ga and 1.2 Å for Ag", "hse06_gap_eV": 1.06, "r2scan_rvv10_gap_without_spin_orbit_coupling_eV": 0.77, "spin_orbit_coupling_included": true, "bare_ionisation_energy_eV": 5.2, "bare_electron_affinity_eV": 4.14}, "film": {"formula": "BaHBr", "space_group": "P4/nmm", "lattice_lengths_A": [4.518, 4.518, 7.338], "face": "(001)", "cells_in_the_ending": 1, "outer_planes_before_relaxing": "Br, Ba at 1.1 Å, H₂ at 2.5 Å", "on_the_relaxed_bare_face": "each element's outermost atom lies at a depth of 0.0 Å for Br, 1.1 Å for Ba and 2.6 Å for H", "note": "The lattice lengths are the unstrained crystal's, and the bare levels the strained film's.", "hse06_gap_eV": 4.08, "r2scan_rvv10_gap_without_spin_orbit_coupling_eV": 3.44, "spin_orbit_coupling_included": true, "bare_ionisation_energy_eV": 6.3, "bare_electron_affinity_eV": 2.22}, "fit": "8 cells of BaHBr(001) on 3 of AgGaTe₂(110), with [010] along [1-10], in 161.8 Å² and 264 atoms; the film is strained by +0.2% and −1.1% in the plane and +0.7% along its normal", "values": {"valence_offset_eV": -1.3, "conduction_offset_eV": 1.72, "work_of_separation_J_per_m2": 0.24, "shortest_distance_across_A": 2.76, "interface_dipole_eV": -0.2, "alignment": "straddling (type I), with the lower conduction edge in AgGaTe₂ and the higher valence edge in AgGaTe₂"}, "standard_errors": {}, "definitions": {"valence_offset_eV": "The film's valence edge less the substrate's.", "conduction_offset_eV": "The film's conduction edge less the substrate's.", "work_of_separation_J_per_m2": "The energy to part the interface into two relaxed slabs, with the film still strained.", "shortest_distance_across_A": "The shortest distance between an atom of the substrate and one of the film.", "interface_dipole_eV": "How far joining raises the film's levels against the substrate's, from where a common vacuum level puts them."}, "search": ["the learned potential PET-MAD, with D3's dispersion, relaxed 32 placings, and has a work of separation of 0.28 J/m² for this one", "AgGaTe₂ ends, before relaxing and in one cell of its face, in AgGaTe₂, AgGaTe₂ at 2.3 Å", "BaHBr ends, before relaxing and in one cell of its face, in Br, Ba at 1.1 Å, H₂ at 2.5 Å"], "other_endings": [], "bonding": "shortest distance across 2.76 Å (Br–Ga, the film's atom first); contacts within 1.17 times their covalent radii and 0.7 Å of both atoms' shortest: Br–Ga 1.2 per nm² at 2.76–2.77 Å, Ba–Te 3.1 per nm² at 3.52–4.11 Å", "structure": {"cell_A": [[5.319, 7.182, 0.0], [-17.206, 7.182, 0.0], [0.0, 0.0, 57.6]], "symbols": "Te Ag Ga Te Te Ag Ga Te Te Ag Ga Te Te Ag Ga Te Te Ag Ga Te Te Ag Ga Te Te Ag Ga Te Te Ag Ga Te Te Ag Ga Te Te Ag Ga Te Te Ag Ga Te Te Ag Ga Te Te Ag Ga Te Te Ag Ga Te Te Ag Ga Te Te Ag Ga Te Te Ag Ga Te Te Ag Ga Te Te Ag Ga Te Te Ag Ga Te Te Ag Ga Te Te Ag Ga Te Te Ag Ga Te Te Ag Ga Te Te Ag Ga Te Te Ag Ga Te Te Ag Ga Te Te Ag Ga Te Te Ag Ga Te Te Ag Ga Te Br Ba H H Ba Br Br Ba H H Ba Br Br Ba H H Ba Br Br Ba H H Ba Br Br Ba H H Ba Br Br Ba H H Ba Br Br Ba H H Ba Br Br Ba H H Ba Br Br Ba H H Ba Br Br Ba H H Ba Br Br Ba H H Ba Br Br Ba H H Ba Br Br Ba H H Ba Br Br Ba H H Ba Br Br Ba H H Ba Br Br Ba H H Ba Br Br Ba H H Ba Br Br Ba H H Ba Br Br Ba H H Ba Br Br Ba H H Ba Br Br Ba H H Ba Br Br Ba H H Ba Br Br Ba H H Ba Br Br Ba H H Ba Br", "substrate_atoms": 120, "positions_from_the_learned_potential_A": [[-10.86, 13.38, 7.15], [-6.53, 7.34, 8.38], [-11.14, 11.17, 8.3], [-5.92, 10.04, 7.76], [-9.57, 9.81, 9.87], [-9.47, 6.93, 9.71], [-7.12, 10.78, 9.97], [-12.22, 6.22, 10.07], [-5.87, 9.81, 12.1], [-10.79, 10.77, 12.18], [-5.94, 7.18, 12.18], [-10.63, 13.53, 12.26], [-12.19, 6.35, 14.33], [-7.04, 10.77, 14.41], [-9.7, 7.18, 14.41], [-9.63, 9.81, 14.49], [-10.72, 13.4, 16.57], [-5.94, 7.18, 16.65], [-10.79, 10.77, 16.65], [-5.78, 9.94, 16.73], [-9.53, 9.94, 18.8], [-9.7, 7.18, 18.88], [-7.04, 10.77, 18.88], [-12.29, 6.22, 18.96], [-5.87, 9.81, 21.04], [-10.79, 10.77, 21.11], [-5.94, 7.18, 21.11], [-10.63, 13.53, 21.19], [-12.13, 6.28, 23.22], [-6.98, 10.68, 23.44], [-9.67, 7.2, 23.35], [-9.62, 9.82, 23.44], [-10.69, 13.42, 25.46], [-13.37, 7.12, 25.48], [-10.87, 10.82, 25.53], [-5.88, 9.83, 25.85], [-9.77, 10.04, 27.8], [-10.22, 7.34, 27.27], [-7.4, 11.14, 27.57], [-12.66, 6.45, 28.04], [-1.16, 6.2, 7.15], [-14.04, 7.34, 8.38], [-1.44, 3.99, 8.3], [-13.43, 10.04, 7.76], [0.12, 2.63, 9.87], [-11.66, 14.11, 9.71], [2.58, 3.6, 9.97], [2.8, 6.22, 10.07], [-13.38, 9.81, 12.1], [-1.09, 3.59, 12.18], [-13.45, 7.18, 12.18], [-0.93, 6.35, 12.26], [2.82, 6.35, 14.33], [2.66, 3.59, 14.41], [-0.0, 0.0, 14.41], [0.07, 2.63, 14.49], [-1.02, 6.22, 16.57], [-13.45, 7.18, 16.65], [-1.09, 3.59, 16.65], [-13.29, 9.94, 16.73], [0.16, 2.76, 18.8], [-0.0, 0.0, 18.88], [2.66, 3.59, 18.88], [2.73, 6.22, 18.96], [-13.38, 9.81, 21.04], [-1.09, 3.59, 21.11], [-13.45, 7.18, 21.11], [-0.93, 6.35, 21.19], [2.82, 6.36, 23.28], [2.6, 3.61, 23.31], [-0.0, 0.0, 23.34], [0.02, 2.63, 23.46], [-0.96, 6.21, 25.47], [1.67, 7.08, 25.69], [-1.13, 3.59, 25.64], [-13.31, 9.9, 25.59], [0.17, 2.79, 27.82], [5.17, 7.23, 27.64], [2.57, 3.81, 27.53], [2.68, 6.28, 28.11], [-8.67, 6.2, 7.15], [0.98, 7.34, 8.38], [-8.95, 3.99, 8.3], [-3.73, 2.85, 7.76], [-2.06, 9.81, 9.87], [-1.96, 6.93, 9.71], [-4.93, 3.6, 9.97], [-4.71, 6.22, 10.07], [-3.68, 2.63, 12.1], [-3.28, 10.77, 12.18], [1.56, 7.18, 12.18], [-8.44, 6.35, 12.26], [-4.68, 6.35, 14.33], [-4.85, 3.59, 14.41], [-2.19, 7.18, 14.41], [-2.12, 9.81, 14.49], [-8.53, 6.22, 16.57], [1.56, 7.18, 16.65], [-3.28, 10.77, 16.65], [-3.59, 2.76, 16.73], [-2.02, 9.94, 18.8], [-2.19, 7.18, 18.88], [-4.85, 3.59, 18.88], [-4.78, 6.22, 18.96], [-3.68, 2.63, 21.04], [-3.28, 10.77, 21.11], [1.56, 7.18, 21.11], [-8.44, 6.35, 21.19], [-4.7, 6.36, 23.32], [-4.88, 3.59, 23.35], [-2.19, 7.17, 23.34], [-2.17, 9.81, 23.47], [-8.49, 6.22, 25.5], [-5.76, 6.94, 25.83], [-3.42, 10.77, 25.59], [-3.61, 2.7, 25.68], [-2.16, 10.16, 27.82], [-2.62, 7.49, 27.19], [-5.22, 4.09, 27.15], [-4.75, 6.27, 28.34], [-0.51, 8.63, 50.45], [-2.68, 1.9, 49.26], [1.31, 7.28, 47.84], [-4.5, 3.24, 47.84], [-0.51, 8.63, 46.4], [-2.68, 1.89, 45.31], [-0.51, 8.63, 43.02], [-2.68, 1.89, 41.91], [1.31, 7.28, 40.47], [-4.5, 3.24, 40.47], [-0.51, 8.63, 39.03], [-2.68, 1.89, 37.92], [-0.51, 8.63, 35.63], [-2.65, 1.89, 34.51], [1.35, 7.26, 33.14], [-4.46, 3.23, 33.22], [-0.51, 8.63, 31.86], [-2.8, 2.0, 30.59], [-3.17, 5.04, 50.45], [-0.02, 5.49, 49.26], [-1.35, 3.69, 47.84], [-1.84, 6.83, 47.84], [-3.17, 5.04, 46.4], [-0.02, 5.49, 45.31], [-3.17, 5.04, 43.02], [-0.02, 5.49, 41.91], [-1.35, 3.69, 40.47], [-1.84, 6.83, 40.47], [-3.17, 5.04, 39.03], [-0.02, 5.49, 37.92], [-3.17, 5.04, 35.63], [-0.0, 5.46, 34.48], [-1.34, 3.67, 33.11], [-1.85, 6.81, 33.22], [-3.19, 5.06, 31.75], [-0.16, 5.59, 30.71], [-9.46, 4.14, 50.45], [-6.32, 4.59, 49.26], [-2.33, 9.97, 47.84], [-8.14, 5.93, 47.84], [-9.47, 4.14, 46.4], [-6.31, 4.59, 45.31], [-9.46, 4.14, 43.02], [-6.32, 4.59, 41.91], [-2.33, 9.97, 40.47], [-8.14, 5.94, 40.47], [-9.46, 4.14, 39.03], [-6.31, 4.59, 37.92], [-9.46, 4.14, 35.63], [-6.31, 4.59, 34.54], [-2.34, 9.97, 33.27], [-8.15, 5.96, 33.21], [-9.44, 4.14, 31.81], [-6.35, 4.51, 31.03], [-6.8, 7.73, 50.45], [-3.66, 8.18, 49.26], [-4.99, 6.38, 47.84], [-5.48, 9.53, 47.84], [-6.81, 7.73, 46.4], [-3.65, 8.18, 45.31], [-6.81, 7.73, 43.02], [-3.66, 8.18, 41.91], [-4.99, 6.38, 40.47], [-5.48, 9.53, 40.47], [-6.8, 7.73, 39.03], [-3.65, 8.18, 37.92], [-6.81, 7.73, 35.63], [-3.66, 8.18, 34.55], [-4.98, 6.39, 33.2], [-5.53, 9.54, 33.18], [-6.76, 7.68, 31.75], [-3.61, 8.27, 30.92], [-13.1, 6.84, 50.45], [-9.95, 7.28, 49.26], [-11.28, 5.48, 47.84], [-11.78, 8.63, 47.84], [-13.1, 6.83, 46.4], [-9.95, 7.28, 45.31], [-13.1, 6.83, 43.02], [-9.95, 7.28, 41.91], [-11.28, 5.48, 40.47], [-11.77, 8.63, 40.47], [-13.1, 6.83, 39.03], [-9.95, 7.28, 37.92], [-13.1, 6.83, 35.63], [-9.98, 7.31, 34.46], [-11.35, 5.5, 33.08], [-11.81, 8.67, 32.96], [-13.09, 6.82, 31.51], [-9.81, 7.22, 30.66], [-10.44, 10.43, 50.45], [-7.29, 10.87, 49.26], [-8.62, 9.08, 47.84], [-9.12, 12.22, 47.84], [-10.45, 10.43, 46.4], [-7.29, 10.87, 45.31], [-10.44, 10.42, 43.02], [-7.29, 10.87, 41.91], [-8.62, 9.08, 40.47], [-9.11, 12.22, 40.47], [-10.44, 10.42, 39.03], [-7.29, 10.87, 37.92], [-10.44, 10.42, 35.63], [-7.32, 10.88, 34.52], [-8.64, 9.13, 33.06], [-9.11, 12.2, 32.96], [-10.43, 10.42, 31.45], [-7.11, 10.68, 30.44], [0.47, 2.35, 50.45], [-13.59, 9.98, 49.26], [-14.92, 8.18, 47.84], [1.79, 4.14, 47.84], [0.46, 2.35, 46.4], [-13.59, 9.97, 45.31], [0.47, 2.34, 43.02], [-13.59, 9.97, 41.91], [-14.92, 8.18, 40.47], [1.8, 4.14, 40.47], [0.47, 2.34, 39.03], [-13.59, 9.97, 37.92], [0.47, 2.34, 35.63], [-13.6, 9.98, 34.47], [-14.91, 8.2, 32.97], [1.82, 4.1, 33.0], [0.4, 2.39, 31.49], [-13.64, 9.98, 30.13], [3.13, 5.94, 50.45], [-10.93, 13.57, 49.26], [-12.26, 11.77, 47.84], [-0.87, 0.55, 47.84], [3.12, 5.94, 46.4], [-10.93, 13.57, 45.31], [3.13, 5.93, 43.02], [-10.93, 13.57, 41.91], [-12.26, 11.77, 40.47], [-0.86, 0.55, 40.47], [3.13, 5.93, 39.03], [-10.93, 13.57, 37.92], [3.13, 5.93, 35.63], [-10.93, 13.57, 34.42], [-12.26, 11.74, 32.97], [-0.84, 0.55, 33.02], [3.09, 5.98, 31.54], [-10.92, 13.59, 30.42]], "relaxed_positions_A": [[-10.86, 13.38, 7.15], [-6.53, 7.34, 8.38], [-11.14, 11.17, 8.3], [-5.92, 10.04, 7.76], [-9.57, 9.81, 9.87], [-9.47, 6.93, 9.71], [-7.12, 10.78, 9.97], [-12.22, 6.22, 10.07], [-5.87, 9.81, 12.1], [-10.79, 10.77, 12.18], [-5.94, 7.18, 12.18], [-10.63, 13.53, 12.26], [-12.19, 6.35, 14.33], [-7.04, 10.77, 14.41], [-9.7, 7.18, 14.41], [-9.63, 9.81, 14.49], [-10.72, 13.4, 16.57], [-5.94, 7.18, 16.65], [-10.79, 10.77, 16.65], [-5.78, 9.94, 16.73], [-9.53, 9.94, 18.8], [-9.7, 7.18, 18.88], [-7.04, 10.77, 18.88], [-12.29, 6.22, 18.96], [-5.87, 9.81, 21.04], [-10.79, 10.77, 21.11], [-5.94, 7.18, 21.11], [-10.63, 13.53, 21.19], [-12.14, 6.28, 23.22], [-7.02, 10.69, 23.42], [-9.68, 7.19, 23.35], [-9.64, 9.81, 23.43], [-10.67, 13.41, 25.43], [-13.37, 7.17, 25.48], [-10.88, 10.81, 25.54], [-5.89, 9.9, 25.84], [-9.77, 10.03, 27.78], [-10.2, 7.32, 27.29], [-7.4, 11.15, 27.61], [-12.65, 6.46, 28.02], [-1.16, 6.2, 7.15], [-14.04, 7.34, 8.38], [-1.44, 3.99, 8.3], [-13.43, 10.04, 7.76], [0.12, 2.63, 9.87], [-11.66, 14.11, 9.71], [2.58, 3.6, 9.97], [2.8, 6.22, 10.07], [-13.38, 9.81, 12.1], [-1.09, 3.59, 12.18], [-13.45, 7.18, 12.18], [-0.93, 6.35, 12.26], [2.82, 6.35, 14.33], [2.66, 3.59, 14.41], [0.0, 0.0, 14.41], [0.07, 2.63, 14.49], [-1.02, 6.22, 16.57], [-13.45, 7.18, 16.65], [-1.09, 3.59, 16.65], [-13.29, 9.94, 16.73], [0.16, 2.76, 18.8], [0.0, 0.0, 18.88], [2.66, 3.59, 18.88], [2.73, 6.22, 18.96], [-13.38, 9.81, 21.04], [-1.09, 3.59, 21.11], [-13.45, 7.18, 21.11], [-0.93, 6.35, 21.19], [2.82, 6.36, 23.27], [2.58, 3.61, 23.3], [-0.01, 0.0, 23.33], [0.02, 2.63, 23.46], [-0.93, 6.21, 25.47], [1.7, 7.07, 25.7], [-1.1, 3.58, 25.65], [-13.34, 9.93, 25.6], [0.15, 2.77, 27.83], [5.12, 7.23, 27.54], [2.57, 3.8, 27.6], [2.67, 6.27, 28.12], [-8.67, 6.2, 7.15], [0.98, 7.34, 8.38], [-8.95, 3.99, 8.3], [-3.73, 2.85, 7.76], [-2.06, 9.81, 9.87], [-1.96, 6.93, 9.71], [-4.93, 3.6, 9.97], [-4.71, 6.22, 10.07], [-3.68, 2.63, 12.1], [-3.28, 10.77, 12.18], [1.56, 7.18, 12.18], [-8.44, 6.35, 12.26], [-4.68, 6.35, 14.33], [-4.85, 3.59, 14.41], [-2.19, 7.18, 14.41], [-2.12, 9.81, 14.49], [-8.53, 6.22, 16.57], [1.56, 7.18, 16.65], [-3.28, 10.77, 16.65], [-3.59, 2.76, 16.73], [-2.02, 9.94, 18.8], [-2.19, 7.18, 18.88], [-4.85, 3.59, 18.88], [-4.78, 6.22, 18.96], [-3.68, 2.63, 21.04], [-3.28, 10.77, 21.11], [1.56, 7.18, 21.11], [-8.44, 6.35, 21.19], [-4.69, 6.35, 23.3], [-4.9, 3.58, 23.35], [-2.18, 7.16, 23.35], [-2.18, 9.8, 23.46], [-8.49, 6.22, 25.5], [-5.79, 7.07, 25.75], [-3.41, 10.78, 25.59], [-3.6, 2.69, 25.66], [-2.14, 10.08, 27.78], [-2.63, 7.43, 27.18], [-5.19, 4.03, 27.18], [-4.83, 6.28, 28.22], [-0.51, 8.63, 50.47], [-2.68, 1.9, 49.28], [1.31, 7.28, 47.86], [-4.5, 3.24, 47.86], [-0.51, 8.63, 46.43], [-2.68, 1.89, 45.34], [-0.51, 8.63, 43.05], [-2.68, 1.9, 41.93], [1.31, 7.28, 40.5], [-4.5, 3.24, 40.49], [-0.51, 8.63, 39.06], [-2.68, 1.89, 37.94], [-0.51, 8.63, 35.65], [-2.66, 1.89, 34.57], [1.37, 7.27, 33.17], [-4.45, 3.23, 33.24], [-0.5, 8.62, 31.87], [-2.8, 2.0, 30.56], [-3.17, 5.04, 50.47], [-0.02, 5.49, 49.28], [-1.35, 3.69, 47.86], [-1.84, 6.83, 47.86], [-3.17, 5.04, 46.43], [-0.02, 5.49, 45.34], [-3.17, 5.04, 43.05], [-0.02, 5.49, 41.93], [-1.35, 3.69, 40.5], [-1.84, 6.83, 40.49], [-3.17, 5.04, 39.06], [-0.02, 5.49, 37.94], [-3.17, 5.04, 35.65], [-0.01, 5.46, 34.52], [-1.34, 3.66, 33.14], [-1.84, 6.81, 33.24], [-3.18, 5.05, 31.78], [-0.13, 5.56, 30.72], [-9.46, 4.14, 50.47], [-6.32, 4.59, 49.28], [-2.33, 9.97, 47.86], [-8.14, 5.94, 47.86], [-9.47, 4.14, 46.43], [-6.31, 4.59, 45.34], [-9.46, 4.14, 43.05], [-6.32, 4.59, 41.93], [-2.33, 9.97, 40.5], [-8.13, 5.94, 40.49], [-9.46, 4.14, 39.06], [-6.31, 4.59, 37.94], [-9.46, 4.14, 35.65], [-6.3, 4.58, 34.57], [-2.34, 9.97, 33.28], [-8.15, 5.96, 33.23], [-9.43, 4.13, 31.83], [-6.34, 4.51, 31.0], [-6.8, 7.73, 50.47], [-3.66, 8.18, 49.28], [-4.99, 6.38, 47.86], [-5.48, 9.53, 47.86], [-6.81, 7.73, 46.43], [-3.65, 8.18, 45.34], [-6.8, 7.73, 43.05], [-3.66, 8.18, 41.93], [-4.99, 6.38, 40.5], [-5.47, 9.53, 40.49], [-6.8, 7.73, 39.06], [-3.65, 8.18, 37.94], [-6.8, 7.73, 35.65], [-3.66, 8.18, 34.58], [-4.97, 6.39, 33.22], [-5.54, 9.56, 33.18], [-6.75, 7.67, 31.77], [-3.6, 8.25, 30.88], [-13.1, 6.84, 50.47], [-9.95, 7.28, 49.28], [-11.28, 5.48, 47.86], [-11.78, 8.63, 47.86], [-13.1, 6.83, 46.43], [-9.95, 7.28, 45.34], [-13.1, 6.83, 43.05], [-9.95, 7.28, 41.93], [-11.28, 5.48, 40.5], [-11.77, 8.63, 40.49], [-13.1, 6.83, 39.06], [-9.95, 7.28, 37.94], [-13.1, 6.83, 35.65], [-9.97, 7.31, 34.49], [-11.36, 5.48, 33.08], [-11.83, 8.69, 32.96], [-13.09, 6.82, 31.55], [-9.82, 7.22, 30.65], [-10.44, 10.43, 50.47], [-7.29, 10.87, 49.28], [-8.62, 9.08, 47.86], [-9.12, 12.22, 47.86], [-10.44, 10.43, 46.43], [-7.29, 10.87, 45.34], [-10.44, 10.42, 43.05], [-7.29, 10.87, 41.93], [-8.62, 9.08, 40.5], [-9.11, 12.22, 40.49], [-10.44, 10.42, 39.06], [-7.29, 10.87, 37.94], [-10.44, 10.42, 35.65], [-7.31, 10.88, 34.59], [-8.62, 9.15, 33.06], [-9.09, 12.18, 32.98], [-10.42, 10.42, 31.5], [-7.04, 10.62, 30.3], [0.47, 2.35, 50.47], [-13.59, 9.98, 49.28], [-14.92, 8.18, 47.86], [1.79, 4.14, 47.86], [0.47, 2.35, 46.43], [-13.59, 9.97, 45.34], [0.47, 2.34, 43.05], [-13.59, 9.97, 41.93], [-14.92, 8.18, 40.5], [1.8, 4.14, 40.49], [0.47, 2.34, 39.06], [-13.59, 9.97, 37.94], [0.47, 2.34, 35.65], [-13.59, 9.98, 34.54], [-14.89, 8.22, 32.99], [1.84, 4.09, 33.03], [0.4, 2.38, 31.56], [-13.68, 9.99, 30.0], [3.13, 5.94, 50.47], [-10.93, 13.57, 49.28], [-12.26, 11.77, 47.86], [-0.87, 0.55, 47.86], [3.13, 5.94, 46.43], [-10.93, 13.57, 45.34], [3.13, 5.94, 43.05], [-10.93, 13.57, 41.93], [-12.26, 11.77, 40.5], [-0.86, 0.55, 40.49], [3.13, 5.93, 39.06], [-10.93, 13.57, 37.94], [3.13, 5.94, 35.65], [-10.93, 13.57, 34.46], [-12.26, 11.72, 32.99], [-0.84, 0.55, 33.06], [3.09, 5.98, 31.61], [-10.93, 13.59, 30.42]], "largest_force_eV_per_A": 0.059}, "run_times": ["structure search with the learned potential PET-MAD and D3 (264 atoms): 337 s on 16 vCPUs (AMD EPYC).", "r²SCAN+rVV10 potentials and edges of a bulk crystal in our DFT code, 2 runs (6 to 8 atoms): 4 to 8 s each on 16 vCPUs (AMD EPYC).", "HSE06 band edges of a bulk crystal in our DFT code, 2 runs (6 to 8 atoms): 5 to 13 s each on 16 vCPUs (AMD EPYC).", "r²SCAN+rVV10 relaxation of a slab in our DFT code, 3 runs (120 to 264 atoms): 181 to 1,454 s each on 16 vCPUs (Intel Xeon).", "r²SCAN+rVV10 single point of a slab in our DFT code (264 atoms): 666 s on 60 vCPUs (AMD EPYC).", "r²SCAN+rVV10 single point of a slab in our DFT code, 2 runs (120 to 144 atoms): 127 to 249 s each on 16 vCPUs (AMD EPYC, Intel Xeon)."]}